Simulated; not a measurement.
{"reaction": "Zr(CH3)2Cl2 + Al(CH3)3 → Zr(CH3)3Cl + Al(CH3)2Cl", "what": "Exchange of ligands in the gas: Cl on Zr changes places with CH3 on the Al of Al(CH3)3.", "about": "One reaction of two uncharged molecules in the gas. The first is a precursor for atomic layer or chemical vapour deposition, a fragment of one or the product of its earlier exchanges, and the other a co-reactant, etchant, by-product or radical that it may meet. Such reactions run where doses overlap, and are only analogues of those on a surface. The reaction was listed by rule, so the same pair may react faster in another way, and its molecules may never have been made. Each is taken as a monomer, though some, such as BH3 and many of Al's, dimerise. Formulas show which atoms are joined, and no multiple bonds.", "method": {"program": "PySCF 2.15.1, in Gaussian basis sets with density fitting. Elements beyond Kr have scalar-relativistic core potentials, and lighter ones no relativity.", "search": "The learned potential OrbMol-v2 searched each molecule's shapes, conformers and spins. It sought the path from random guesses with the bonds half made, and by drawing the free molecules together, and followed each saddle down on both sides. Isomers of one complex are taken to interconvert freely.", "structures": "The lowest few forms of each molecule and the lowest path's saddles were relaxed in ωB97X-D3(BJ), in def2-TZVP with def2-SVP on C and H. So were that path's intermediates, and the reactants' complex and the deepest one where the potential binds them by over 34 kJ/mol, in one whole spin. That functional also gave the harmonic vibrations (by finite differences), the dipoles, the Mayer bond orders and the Hirshfeld charges, whose free atoms are spherical, spin-restricted Hartree–Fock ones.", "energies": "Single points on those structures in def2-TZVPD, with no counterpoise correction. ωB97M-V is the main method, and each molecule has the spin that is lowest in it. Open shells are unrestricted, and so is a singlet saddle, pair's complex or molecule with a partly filled d shell, where ωB97X-D3(BJ) finds that lower. Those states were tested for stability only in that functional, from which the others start. The d⁰ molecules of Cr, Ru and Os were tested too, unless a doubt says otherwise, but are taken as open shells only where all four functionals prefer that by 8 kJ/mol or more, since exact exchange favours it. Other singlet molecules are restricted and untested. r²SCAN has no exact exchange, and usually puts barriers too low. Spin–orbit coupling is left out, but for the levels of free O, OH and halogen atoms, which are from separate first-order PBE0 runs in our DFT code.", "CCSD(T)": "On restricted Hartree–Fock orbitals with a frozen core, in def2-TZVPP, plus MP2's change on going to def2-QZVPP. It isn't extrapolated to a complete basis. Transition metals' outer s and p shells, and the d shells of Ga to Br and In to I, are correlated in these valence bases with no counterpoise correction, which overbinds their saddles and complexes (by up to 26 kJ/mol, or 39%, in a few tests in MP2).", "thermal_terms": "Ideal gases at 1 bar, of rigid rotors with unscaled harmonic vibrations, each in one conformer. The entropy of modes under about 100 cm⁻¹ is damped by Grimme's formula. All the methods share these terms.", "rates": "Transition-state theory from the free reactants over each saddle, with Eckart's tunnelling. That is in series with their meeting, as hard spheres 5 Å across, and with the products' parting, by detailed balance with such a meeting (or for a single product, with its falling apart at kT/h). They're forward rates, in the limit of high pressure, with any complex in a steady state. An error of 10 kJ/mol changes one eightfold at 300 °C. The shared entropies' error can be tenfold too, and isn't in the spread."}, "known_errors": ["Against measurements on small molecules, ωB97M-V missed three of our five marks. Its reaction enthalpies are off by 7 kJ/mol on average (8%) in 27 cases with no transition metal, which passed, and by 20 (24%) in 14 with one, which missed. Its 16 rates of abstraction are off threefold on average, which passed. Its 12 other rates are off twentyfold, and their changes between like cases by 106%, which missed. The worst are its only two of transition metals: Ti(NMe2)4 with NH3 is ten million times too slow, for no known reason, and Fe(CO)4 with H2, which changes spin, 20,000 times too fast. Its 20 activation energies are off by 7 kJ/mol (42%), which missed. In that order CCSD(T), which lacks that Ti case, is off by 6%, 16%, elevenfold, eightfold and 21%. Four more cases have no calculated rate. Nearly all the rates are of silanes and germanes, and none is of Mo, W, Ru, Rh or Ir, nor of an exchange between centres, a silylation, an addition to an oxo or a transfer of O.", "In 47 random cases with a rate, most of them small, a separate search from other random starts gave one over ten times higher in 1 (2%), by 300,000 times, and over ten times lower in 2.", "DFT refines only the potential's lowest saddle for a stage, unless that fails. "], "molecules": {"Zr(CH3)2Cl2": {"spin": "singlet", "reacting_bonds": ["Zr–Cl 2.34 Å, order 1.05"], "charges_e": ["Zr +0.69"], "dipole_D": 1.82, "symmetry_number": 2}, "Al(CH3)3": {"spin": "singlet", "reacting_bonds": ["Al–C 1.96 Å, order 1.05"], "dipole_D": 0.01, "symmetry_number": 6}, "Zr(CH3)3Cl": {"spin": "singlet", "reacting_bonds": ["Zr–C 2.20 Å, order 1.03"], "charges_e": ["Zr +0.73"], "dipole_D": 1.92, "symmetry_number": 3}, "Al(CH3)2Cl": {"spin": "singlet", "reacting_bonds": ["Al–Cl 2.11 Å, order 1.14"], "charges_e": ["Al +0.58"], "dipole_D": 2.18, "symmetry_number": 2}}, "reaction_enthalpy_at_298_K_kJ_mol": {"ωB97M-V": 35.3, "PW6B95-D3(BJ)": 36.8, "PBE0-D3(BJ)": 36.0, "r²SCAN-D4": 36.3, "CCSD(T)": 37.8, "range": "2.5 kJ/mol, 7% of their mean size", "signs": "agree"}, "of_which_zero_point_kJ_mol": -2.7, "reaction_entropy_at_298_K_J_mol_K": 12.1, "ωB97M-V_reaction_free_energy_at_1_bar_kJ_mol": {"100 °C": 30.7, "200 °C": 29.3, "300 °C": 27.8, "400 °C": 26.3}, "paths": [{"whole_spin": "singlet", "tries": 64, "path": "The lowest found. A lower one may exist.", "stages": [{"no_barrier": "On the potential the free reactants can fall together into an intermediate with both the old and the new bonds with no barrier. ωB97X-D3(BJ) single points at 20 places on that approach, from +3 to -92 kJ/mol over those molecules in their lowest spins, show none over 4 kJ/mol, though one between two of them wouldn't show, and that functional and basis tend to bind more than ωB97M-V does."}, {"no_barrier": "On the potential the free products can fall together into an intermediate with both the old and the new bonds with no barrier. ωB97X-D3(BJ) single points at 23 places on that approach, from +4 to -135 kJ/mol over those molecules in their lowest spins, show none over 4 kJ/mol, though one between two of them wouldn't show, and that functional and basis tend to bind more than ωB97M-V does."}], "lowest_complexes_found": [{"what": "the reactants' complex", "enthalpy_over_the_free_reactants_at_298_K_kJ_mol": {"ωB97M-V": -77.1, "PW6B95-D3(BJ)": -87.3, "PBE0-D3(BJ)": -82.0, "r²SCAN-D4": -77.5, "range": "10.2 kJ/mol, 13% of their mean size", "signs": "agree"}, "entropy_at_298_K_J_mol_K": -216.7, "parting": ["Zr–Cl 2.37 Å, order 1.11", "Al–C 2.09 Å, order 0.67"], "forming": ["Zr–C 2.43 Å, order 0.52", "Al–Cl 4.40 Å, order 0.00"], "other_bonds_between_the_two": ["Zr–Al 2.66 Å, order 0.27", "Zr–C 2.61 Å, order 0.36", "C–Al 2.02 Å, order 0.79"], "charge_on_the_first_reactants_atoms_e": -0.11}, {"what": "an intermediate with both the old and the new bonds", "enthalpy_over_the_free_reactants_at_298_K_kJ_mol": {"ωB97M-V": -57.5, "PW6B95-D3(BJ)": -63.0, "PBE0-D3(BJ)": -56.2, "r²SCAN-D4": -52.9, "range": "10.1 kJ/mol, 18% of their mean size", "signs": "agree"}, "entropy_at_298_K_J_mol_K": -200.2, "parting": ["Zr–Cl 2.61 Å, order 0.52", "Al–C 2.01 Å, order 0.81"], "forming": ["Zr–C 2.66 Å, order 0.33", "Al–Cl 2.28 Å, order 0.65"], "other_bonds_between_the_two": ["Zr–Al 2.81 Å, order 0.14", "Zr–C 2.70 Å, order 0.29"], "charge_on_the_first_reactants_atoms_e": -0.08}]}], "rates": {"no_saddle": "The methods enter only by the reaction's free energy, so their agreement says nothing of the rate's error.", "°C": [100, 200, 300, 400], "log10_rate_constant_cm3_per_molecule_and_s": {"ωB97M-V": [-13.8, -12.7, -12.0, -11.5], "PW6B95-D3(BJ)": [-14.1, -12.9, -12.1, -11.6], "PBE0-D3(BJ)": [-13.9, -12.8, -12.1, -11.5], "r²SCAN-D4": [-14.0, -12.8, -12.1, -11.5], "CCSD(T)": [-14.2, -13.0, -12.2, -11.7], "range": [0.4, 0.3, 0.2, 0.2]}, "ωB97M-V_log10_chance_per_collision": [-4.3, -3.3, -2.6, -2.1], "ωB97M-V_limited_at_300_°C_by": "the products' parting, so this is only a ceiling, and the need to line up can make the real rate far lower"}, "run_times": ["search over shapes, conformers and spins, with the learned potential OrbMol-v2, 4 runs (10 to 14 atoms): 26 to 34 s each on 4 vCPUs (AMD EPYC).", "ωB97X-D3(BJ) relaxations and vibrations, and single points in four functionals, in PySCF, 2 runs (11 to 14 atoms): 221 to 714 s each on 8 vCPUs (AMD EPYC).", "ωB97X-D3(BJ) relaxations and vibrations, and single points in four functionals, in PySCF, 2 runs (10 to 13 atoms): 141 to 320 s each on 4 vCPUs (AMD EPYC).", "search for a reaction's path, with the learned potential OrbMol-v2 (24 atoms): 771 s on 16 vCPUs (AMD EPYC).", "ωB97X-D3(BJ) single points along a path, in PySCF, 2 runs (24 atoms): 524 to 618 s each on 16 vCPUs (AMD EPYC).", "ωB97X-D3(BJ) relaxation of a complex, its vibrations, and single points in four functionals, in PySCF, 2 runs (24 atoms): 2,705 to 3,628 s each on 16 vCPUs (AMD EPYC).", "CCSD(T) in a triple-zeta basis, and MP2 in that and a quadruple-zeta one, in PySCF, 2 runs (11 to 14 atoms): 426 to 1,319 s each on 16 vCPUs (AMD EPYC).", "CCSD(T) in a triple-zeta basis, and MP2 in that and a quadruple-zeta one, in PySCF, 2 runs (10 to 13 atoms): 167 to 398 s each on 8 vCPUs (AMD EPYC)."]}